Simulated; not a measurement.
{"material": "Fm-3m LaSe(100) on Pnma Mg₂SiO₄(100)", "family": "metals on semiconductors and insulators", "design": {"substrate": "Mg2SiO4", "film": "LaSe", "fit": 1}, "method": "One abrupt interface between two stoichiometric slabs in vacuum, at 0 K, with the film strained to the substrate. Indices are on the axes of each space group's standard setting. Each crystal was relaxed beforehand in r²SCAN+rVV10 in VASP. The learned potential PET-MAD ranked its faces and endings, and with D3 chose the arrangement, and but for magnetic metals and some other magnets set the film's thinning and inner displacements and each slab's far face, which DFT holds as they are. r²SCAN+rVV10 in our DFT code (PAW, 480 eV, dipole correction) relaxed up to 6 Å on each side of the interface, and the same atoms of each slab alone, for up to three pairs of endings. The values are those of the pair with the highest work of separation less the cost of its two cuts, which is the potential's less what the bare slabs gain in DFT. Band edges are those of the unstrained bulk crystals in HSE06, plus any spin–orbit shift from r²SCAN in VASP, lined up by the atoms' potentials in each slab's middle, and followed to the interface along any field there.", "check_against_measurements": {"summary": "The barriers were compared with published measurements on 249 pairs, whatever face was measured and with a pair's two barriers related by its measured gap, and were 0.45 eV off for electrons and 0.53 for holes (root mean square), with the largest misses on wide gaps. Their differences between two substrates under one metal beat predicting none, though for electrons only narrowly without the gaps of over 5 eV, but those between two metals on one substrate didn't: they were 0.44 eV off against 0.38, though 70% of those measured at 0.2 eV or more had the right sign. The works were compared with those of 62 pairs, mostly from liquid drops on ceramics or glass and then raised by 28% (the median by which the solid metals' calculated surface energies exceed their liquids' measured surface tensions), and were 0.76 J/m² too high on average, most of all on nitrides, SiC and diamond, and their differences were worse than predicting none (1.04 against 0.54 J/m²). The dipole is unchecked. Where two metals' barriers were calculated to differ by 0.65 eV or more, the measured difference was typically a third of that, so a ranking of metals is the calculation's, and may not hold in real contacts. The 25 electron barriers that were calculated at 0.6 eV or less, with 1.5 eV or more for holes, were 0.5 eV too low on average. About a fifth of the library was added after this comparison: most of its magnets, ordered alloys and semimetals, every crystal of over 24 atoms, and those with Pr, Nd or a noble gas. Eleven electron barriers with those metals, seven of them Cr's, were then 0.77 eV off, or 0.43 without Cr on BN, which was 2.2 eV too low. Three more were stopped unfinished.", "properties": {"electron barrier": {"bar": "missed, with an error in a change of substrate of 0.63 eV, against a bar of 0.40 and 1.31 for predicting no change", "least_change_taken_as_resolved": "0.65 eV"}, "hole barrier": {"bar": "missed, with an error in a change of substrate of 0.80 eV, against a bar of 0.40 and 1.71 for predicting no change", "least_change_taken_as_resolved": "0.8 eV"}}, "failed": {"a barrier's change between two metals on one substrate": "an error of 0.44 eV, against a bar of 0.40 and 0.38 for predicting no change", "work of separation": "an error in a change of 1.04 J/m², against a bar of 0.45 and 0.54 for predicting no change"}}, "known_limit": "Against measurements of liquid metals on crystals with a gap, this method's works of separation did worse than predicting no change. They are those of ideal, clean faces, and can be many times the measured ones, above all on diamond, SiC and nitrides.", "warnings": ["Only those faces of Mg₂SiO₄ that have small cells were tried, so it may have one of lower energy.", "Nothing tests how far the two crystals would react in time, or whether this interface could be grown. Other faces, endings or oxygen contents can give very different values."], "substrate": {"formula": "Mg2SiO4", "space_group": "Pnma", "lattice_lengths_A": [10.116, 5.941, 4.739], "face": "(100)", "cells_in_the_ending": 1, "outer_planes_before_relaxing": "Mg, O₂ at 0.6 Å, SiO at 1.3 Å, O at 1.7 Å", "on_the_relaxed_bare_face": "each element's outermost atom lies at a depth of 0.0 Å for Mg, 0.2 Å for O and 0.9 Å for Si", "hse06_gap_eV": 6.78, "r2scan_rvv10_gap_without_spin_orbit_coupling_eV": 5.67, "spin_orbit_coupling_included": false, "bare_ionisation_energy_eV": 6.57, "bare_electron_affinity_eV": -0.21}, "film": {"formula": "LaSe", "space_group": "Fm-3m", "lattice_lengths_A": [6.083, 6.083, 6.083], "face": "(100)", "cells_in_the_ending": 1, "outer_planes_before_relaxing": "LaSe, LaSe at 3.0 Å", "on_the_relaxed_bare_face": "each element's outermost atom lies at a depth of 0.0 Å for Se and 0.3 Å for La", "note": "The lattice lengths are the unstrained crystal's, and the bare levels the strained film's.", "bare_work_function_eV": 2.29}, "fit": "6 cells of LaSe(100) on 4 of Mg₂SiO₄(100), with [001] along [010], in 112.6 Å² and 272 atoms; the film is strained by +3.9% and −2.4% in the plane and +0.1% along its normal", "values": {"electron_barrier_eV": 1.91, "hole_barrier_eV": 4.87, "work_of_separation_J_per_m2": 0.73, "shortest_distance_across_A": 2.65, "interface_dipole_eV": 0.59}, "standard_errors": {}, "definitions": {"electron_barrier_eV": "The substrate's conduction edge less the Fermi level.", "hole_barrier_eV": "The Fermi level less the substrate's valence edge.", "work_of_separation_J_per_m2": "The energy to part the interface into two relaxed slabs, with the film still strained.", "shortest_distance_across_A": "The shortest distance between an atom of the substrate and one of the film.", "interface_dipole_eV": "How far joining raises the film's levels against the substrate's, from where a common vacuum level puts them."}, "search": ["the learned potential PET-MAD, with D3's dispersion, relaxed 32 placings, and has a work of separation of 0.72 J/m² for this one", "Mg₂SiO₄ ends, before relaxing and in one cell of its face, in Mg, O₂ at 0.6 Å, SiO at 1.3 Å, O at 1.7 Å", "LaSe ends, before relaxing and in one cell of its face, in LaSe, LaSe at 3.0 Å"], "other_endings": [], "bonding": "shortest distance across 2.65 Å (La–O, the film's atom first); contacts within 1.17 times their covalent radii and 0.7 Å of both atoms' shortest: La–O 5.3 per nm² at 2.65–3.14 Å, Se–Mg 3.6 per nm² at 2.66–2.86 Å, La–Mg 3.6 per nm² at 3.20–3.24 Å", "structure": {"cell_A": [[0.0, 5.941, 0.0], [-18.957, 0.0, 0.0], [0.0, 0.0, 44.8]], "symbols": "Mg O O Si O O Mg Mg O O Si O O Mg Mg O O Si O O Mg Mg O O Si O O Mg Mg O O Si O O Mg Mg O O Si O O Mg Mg O O Si O O Mg Mg O O Si O O Mg Mg O O Si O O Mg Mg O O Si O O Mg Mg O O Si O O Mg Mg O O Si O O Mg Mg O O Si O O Mg Mg O O Si O O Mg Mg O O Si O O Mg Mg O O Si O O Mg Mg O O Si O O Mg Mg O O Si O O Mg Mg O O Si O O Mg Mg O O Si O O Mg Mg O O Si O O Mg Mg O O Si O O Mg Mg O O Si O O Mg Mg O O Si O O Mg Mg O O Si O O Mg Mg O O Si O O Mg Mg O O Si O O Mg Mg O O Si O O Mg Mg O O Si O O Mg Mg O O Si O O Mg Mg O O Si O O Mg Mg O O Si O O Mg La Se La Se La Se La Se La Se La Se La Se La Se La Se La Se La Se La Se La Se La Se La Se La Se La Se La Se La Se La Se La Se La Se La Se La Se", "substrate_atoms": 224, "positions_from_the_learned_potential_A": [[-12.04, 4.46, 6.99], [-12.89, 0.15, 7.21], [-12.89, 2.82, 7.21], [-12.24, 1.49, 7.88], [-10.65, 1.49, 8.04], [-10.75, 4.46, 8.39], [-14.25, 2.93, 8.87], [-14.25, 0.05, 8.87], [-12.95, 1.49, 9.4], [-13.1, 4.46, 9.79], [-11.49, 4.46, 9.89], [-10.79, 5.75, 10.58], [-10.79, 3.16, 10.58], [-11.83, 1.49, 11.12], [-14.17, 4.46, 11.69], [-13.16, 0.19, 12.3], [-13.16, 2.78, 12.3], [-13.87, 1.49, 13.0], [-10.75, 1.49, 13.02], [-10.53, 4.46, 13.4], [-11.85, 2.97, 13.95], [-11.85, 0.0, 13.95], [-13.16, 1.49, 14.5], [-12.95, 4.46, 14.88], [-9.83, 4.46, 14.9], [-10.54, 5.75, 15.61], [-10.54, 3.16, 15.61], [-9.52, 1.49, 16.21], [-11.89, 4.46, 16.75], [-12.91, 0.19, 17.35], [-12.91, 2.78, 17.35], [-12.2, 1.49, 18.06], [-10.58, 1.49, 18.08], [-10.8, 4.46, 18.46], [-14.22, 2.97, 19.01], [-14.22, 0.0, 19.01], [-12.9, 1.49, 19.56], [-13.12, 4.46, 19.94], [-11.5, 4.46, 19.96], [-10.79, 5.75, 20.66], [-10.79, 3.16, 20.66], [-11.8, 1.47, 21.23], [-14.19, 4.43, 21.83], [-13.15, 0.14, 22.38], [-13.17, 2.73, 22.37], [-13.86, 1.43, 23.07], [-10.73, 1.39, 23.14], [-10.51, 4.24, 23.58], [-11.87, 2.89, 24.01], [-11.84, 5.79, 24.06], [-13.1, 1.41, 24.54], [-12.93, 4.28, 24.91], [-9.81, 4.35, 25.09], [-10.49, 5.73, 25.58], [-10.36, 3.1, 26.01], [-9.56, 1.33, 26.12], [-7.3, 4.46, 6.99], [-8.16, 0.15, 7.21], [-8.15, 2.82, 7.21], [-7.5, 1.49, 7.88], [-5.91, 1.49, 8.04], [-6.01, 4.46, 8.39], [-9.51, 2.93, 8.87], [-9.51, 0.05, 8.87], [-8.21, 1.49, 9.4], [-8.36, 4.46, 9.79], [-6.76, 4.46, 9.89], [-6.05, 5.75, 10.58], [-6.05, 3.16, 10.58], [-7.09, 1.49, 11.12], [-9.43, 4.46, 11.69], [-8.42, 0.19, 12.3], [-8.42, 2.78, 12.3], [-9.13, 1.49, 13.0], [-6.01, 1.49, 13.02], [-5.79, 4.46, 13.4], [-7.11, 2.97, 13.95], [-7.11, 0.0, 13.95], [-8.43, 1.49, 14.5], [-8.21, 4.46, 14.88], [-5.09, 4.46, 14.9], [-5.8, 5.75, 15.61], [-5.8, 3.16, 15.61], [-4.78, 1.49, 16.21], [-7.15, 4.46, 16.75], [-8.17, 0.19, 17.35], [-8.17, 2.78, 17.35], [-7.46, 1.49, 18.06], [-5.84, 1.49, 18.08], [-6.06, 4.46, 18.46], [-9.48, 2.97, 19.01], [-9.48, 0.0, 19.01], [-8.16, 1.49, 19.56], [-8.38, 4.46, 19.94], [-6.76, 4.46, 19.96], [-6.05, 5.75, 20.66], [-6.05, 3.16, 20.66], [-7.06, 1.47, 21.24], [-9.44, 4.38, 21.81], [-8.39, 0.08, 22.44], [-8.42, 2.67, 22.36], [-9.12, 1.38, 23.08], [-5.99, 1.46, 23.19], [-5.77, 4.3, 23.71], [-7.18, 2.96, 23.98], [-7.09, 5.84, 24.15], [-8.39, 1.45, 24.58], [-8.21, 4.37, 24.95], [-5.02, 4.43, 25.2], [-5.82, 5.75, 25.78], [-5.26, 3.16, 26.18], [-4.7, 1.31, 26.09], [-2.56, 4.46, 6.99], [-3.42, 0.15, 7.21], [-3.41, 2.82, 7.21], [-2.76, 1.49, 7.88], [-1.18, 1.49, 8.04], [-1.27, 4.46, 8.39], [-4.77, 2.93, 8.87], [-4.78, 0.05, 8.87], [-3.47, 1.49, 9.4], [-3.62, 4.46, 9.79], [-2.02, 4.46, 9.89], [-1.31, 5.75, 10.58], [-1.31, 3.16, 10.58], [-2.35, 1.49, 11.12], [-4.69, 4.46, 11.69], [-3.68, 0.19, 12.3], [-3.68, 2.78, 12.3], [-4.39, 1.49, 13.0], [-1.27, 1.49, 13.02], [-1.05, 4.46, 13.4], [-2.37, 2.97, 13.95], [-2.37, 0.0, 13.95], [-3.69, 1.49, 14.5], [-3.47, 4.46, 14.88], [-0.35, 4.46, 14.9], [-1.06, 5.75, 15.61], [-1.06, 3.16, 15.61], [-0.04, 1.49, 16.21], [-2.41, 4.46, 16.75], [-3.43, 0.19, 17.35], [-3.43, 2.78, 17.35], [-2.72, 1.49, 18.06], [-1.1, 1.49, 18.08], [-1.32, 4.46, 18.46], [-4.74, 2.97, 19.01], [-4.74, 0.0, 19.01], [-3.42, 1.49, 19.56], [-3.64, 4.46, 19.94], [-2.02, 4.46, 19.96], [-1.31, 5.75, 20.66], [-1.31, 3.16, 20.66], [-2.32, 1.5, 21.23], [-4.71, 4.48, 21.83], [-3.69, 0.24, 22.37], [-3.68, 2.83, 22.37], [-4.38, 1.54, 23.06], [-1.25, 1.58, 23.14], [-1.03, 4.67, 23.58], [-2.37, 3.12, 24.06], [-2.39, 0.08, 24.0], [-3.62, 1.56, 24.54], [-3.45, 4.63, 24.91], [-0.33, 4.56, 25.09], [-0.88, 5.82, 26.0], [-1.01, 3.18, 25.58], [-0.09, 1.64, 26.12], [-16.78, 4.46, 6.99], [-17.63, 0.15, 7.21], [-17.63, 2.82, 7.21], [-16.98, 1.49, 7.88], [-15.39, 1.49, 8.04], [-15.49, 4.46, 8.39], [-0.04, 2.93, 8.87], [-0.04, 0.05, 8.87], [-17.69, 1.49, 9.4], [-17.84, 4.46, 9.79], [-16.23, 4.46, 9.89], [-15.53, 5.75, 10.58], [-15.53, 3.16, 10.58], [-16.57, 1.49, 11.12], [-18.91, 4.46, 11.69], [-17.89, 0.19, 12.3], [-17.89, 2.78, 12.3], [-18.61, 1.49, 13.0], [-15.49, 1.49, 13.02], [-15.27, 4.46, 13.4], [-16.59, 2.97, 13.95], [-16.59, 0.0, 13.95], [-17.9, 1.49, 14.5], [-17.69, 4.46, 14.88], [-14.57, 4.46, 14.9], [-15.28, 5.75, 15.61], [-15.28, 3.16, 15.61], [-14.26, 1.49, 16.21], [-16.63, 4.46, 16.75], [-17.65, 0.19, 17.35], [-17.65, 2.78, 17.35], [-16.94, 1.49, 18.06], [-15.32, 1.49, 18.08], [-15.53, 4.46, 18.46], [0.0, 2.97, 19.01], [0.0, 0.0, 19.01], [-17.64, 1.49, 19.56], [-17.86, 4.46, 19.94], [-16.24, 4.46, 19.96], [-15.53, 5.75, 20.66], [-15.53, 3.16, 20.66], [-16.54, 1.5, 21.24], [-18.92, 4.53, 21.81], [-17.9, 0.3, 22.36], [-17.87, 2.89, 22.44], [-18.6, 1.59, 23.08], [-15.47, 1.51, 23.2], [-15.25, 4.61, 23.71], [-16.57, 3.07, 24.15], [-16.66, 0.01, 23.98], [-17.86, 1.52, 24.59], [-17.69, 4.54, 24.94], [-14.5, 4.48, 25.2], [-14.74, 5.75, 26.18], [-15.3, 3.16, 25.78], [-14.18, 1.65, 26.09], [-13.68, 2.97, 37.51], [-13.68, 5.94, 37.81], [-13.67, 5.93, 34.66], [-13.68, 2.96, 34.61], [-13.73, 2.91, 31.58], [-13.66, 5.9, 31.65], [-13.93, 5.7, 28.7], [-13.55, 2.72, 28.45], [-1.04, 2.97, 37.51], [-1.04, 5.94, 37.81], [-1.04, 5.93, 34.66], [-1.04, 2.96, 34.61], [-1.01, 2.85, 31.65], [-1.05, 5.83, 31.59], [-1.06, 5.58, 28.59], [-0.88, 2.63, 28.59], [-16.84, 5.94, 37.51], [-16.84, 2.97, 37.81], [-16.83, 2.96, 34.66], [-16.84, 5.93, 34.61], [-16.82, 5.87, 31.6], [-16.86, 2.89, 31.64], [-16.65, 2.95, 28.69], [-17.0, 5.91, 28.51], [-7.36, 2.97, 37.51], [-7.36, 5.94, 37.81], [-7.35, 5.93, 34.66], [-7.36, 2.96, 34.61], [-7.34, 3.02, 31.6], [-7.39, 0.06, 31.64], [-7.18, 0.0, 28.69], [-7.52, 2.98, 28.51], [-4.2, 5.94, 37.51], [-4.2, 2.97, 37.81], [-4.2, 2.96, 34.66], [-4.2, 5.93, 34.61], [-4.25, 0.04, 31.58], [-4.18, 3.0, 31.65], [-4.46, 3.2, 28.7], [-4.08, 0.24, 28.45], [-10.52, 5.94, 37.51], [-10.52, 2.97, 37.81], [-10.51, 2.96, 34.66], [-10.52, 5.93, 34.61], [-10.49, 0.1, 31.65], [-10.53, 3.06, 31.6], [-10.53, 3.3, 28.6], [-10.37, 0.31, 28.59]], "relaxed_positions_A": [[-12.04, 4.46, 6.99], [-12.89, 0.15, 7.21], [-12.89, 2.82, 7.21], [-12.24, 1.49, 7.88], [-10.65, 1.49, 8.04], [-10.75, 4.46, 8.39], [-14.25, 2.93, 8.87], [-14.25, 0.05, 8.87], [-12.95, 1.49, 9.4], [-13.1, 4.46, 9.79], [-11.49, 4.46, 9.89], [-10.79, 5.75, 10.58], [-10.79, 3.16, 10.58], [-11.83, 1.49, 11.12], [-14.17, 4.46, 11.69], [-13.16, 0.19, 12.3], [-13.16, 2.78, 12.3], [-13.87, 1.49, 13.0], [-10.75, 1.49, 13.02], [-10.53, 4.46, 13.4], [-11.85, 2.97, 13.95], [-11.85, 0.0, 13.95], [-13.16, 1.49, 14.5], [-12.95, 4.46, 14.88], [-9.83, 4.46, 14.9], [-10.54, 5.75, 15.61], [-10.54, 3.16, 15.61], [-9.52, 1.49, 16.21], [-11.89, 4.46, 16.75], [-12.91, 0.19, 17.35], [-12.91, 2.78, 17.35], [-12.2, 1.49, 18.06], [-10.58, 1.49, 18.08], [-10.8, 4.46, 18.46], [-14.22, 2.97, 19.01], [-14.22, 0.0, 19.01], [-12.9, 1.49, 19.56], [-13.12, 4.46, 19.94], [-11.5, 4.46, 19.96], [-10.79, 5.75, 20.66], [-10.79, 3.16, 20.66], [-11.8, 1.47, 21.26], [-14.19, 4.43, 21.86], [-13.15, 0.15, 22.38], [-13.16, 2.74, 22.39], [-13.85, 1.44, 23.08], [-10.73, 1.4, 23.14], [-10.53, 4.26, 23.56], [-11.84, 2.89, 24.08], [-11.85, 5.79, 24.07], [-13.1, 1.41, 24.57], [-12.95, 4.29, 24.93], [-9.82, 4.37, 25.07], [-10.48, 5.75, 25.57], [-10.41, 3.08, 25.93], [-9.53, 1.34, 26.14], [-7.3, 4.46, 6.99], [-8.16, 0.15, 7.21], [-8.15, 2.82, 7.21], [-7.5, 1.49, 7.88], [-5.91, 1.49, 8.04], [-6.01, 4.46, 8.39], [-9.51, 2.93, 8.87], [-9.51, 0.05, 8.87], [-8.21, 1.49, 9.4], [-8.36, 4.46, 9.79], [-6.76, 4.46, 9.89], [-6.05, 5.75, 10.58], [-6.05, 3.16, 10.58], [-7.09, 1.49, 11.12], [-9.43, 4.46, 11.69], [-8.42, 0.19, 12.3], [-8.42, 2.78, 12.3], [-9.13, 1.49, 13.0], [-6.01, 1.49, 13.02], [-5.79, 4.46, 13.4], [-7.11, 2.97, 13.95], [-7.11, 0.0, 13.95], [-8.43, 1.49, 14.5], [-8.21, 4.46, 14.88], [-5.09, 4.46, 14.9], [-5.8, 5.75, 15.61], [-5.8, 3.16, 15.61], [-4.78, 1.49, 16.21], [-7.15, 4.46, 16.75], [-8.17, 0.19, 17.35], [-8.17, 2.78, 17.35], [-7.46, 1.49, 18.06], [-5.84, 1.49, 18.08], [-6.06, 4.46, 18.46], [-9.48, 2.97, 19.01], [-9.48, 0.0, 19.01], [-8.16, 1.49, 19.56], [-8.38, 4.46, 19.94], [-6.76, 4.46, 19.96], [-6.05, 5.75, 20.66], [-6.05, 3.16, 20.66], [-7.06, 1.47, 21.26], [-9.45, 4.38, 21.83], [-8.4, 0.09, 22.42], [-8.41, 2.69, 22.37], [-9.12, 1.39, 23.09], [-5.98, 1.46, 23.19], [-5.78, 4.32, 23.68], [-7.16, 2.95, 24.03], [-7.11, 5.84, 24.12], [-8.37, 1.44, 24.59], [-8.22, 4.37, 24.95], [-5.04, 4.45, 25.18], [-5.86, 5.76, 25.76], [-5.35, 3.16, 26.11], [-4.75, 1.33, 26.1], [-2.56, 4.46, 6.99], [-3.42, 0.15, 7.21], [-3.41, 2.82, 7.21], [-2.76, 1.49, 7.88], [-1.18, 1.49, 8.04], [-1.27, 4.46, 8.39], [-4.77, 2.93, 8.87], [-4.78, 0.05, 8.87], [-3.47, 1.49, 9.4], [-3.62, 4.46, 9.79], [-2.02, 4.46, 9.89], [-1.31, 5.75, 10.58], [-1.31, 3.16, 10.58], [-2.35, 1.49, 11.12], [-4.69, 4.46, 11.69], [-3.68, 0.19, 12.3], [-3.68, 2.78, 12.3], [-4.39, 1.49, 13.0], [-1.27, 1.49, 13.02], [-1.05, 4.46, 13.4], [-2.37, 2.97, 13.95], [-2.37, 0.0, 13.95], [-3.69, 1.49, 14.5], [-3.47, 4.46, 14.88], [-0.35, 4.46, 14.9], [-1.06, 5.75, 15.61], [-1.06, 3.16, 15.61], [-0.04, 1.49, 16.21], [-2.41, 4.46, 16.75], [-3.43, 0.19, 17.35], [-3.43, 2.78, 17.35], [-2.72, 1.49, 18.06], [-1.1, 1.49, 18.08], [-1.32, 4.46, 18.46], [-4.74, 2.97, 19.01], [-4.74, 0.0, 19.01], [-3.42, 1.49, 19.56], [-3.64, 4.46, 19.94], [-2.02, 4.46, 19.96], [-1.31, 5.75, 20.66], [-1.31, 3.16, 20.66], [-2.32, 1.5, 21.26], [-4.71, 4.48, 21.86], [-3.68, 0.23, 22.39], [-3.67, 2.82, 22.38], [-4.37, 1.53, 23.08], [-1.25, 1.57, 23.14], [-1.05, 4.65, 23.56], [-2.37, 3.12, 24.07], [-2.37, 0.08, 24.08], [-3.62, 1.56, 24.57], [-3.47, 4.62, 24.93], [-0.34, 4.54, 25.07], [-0.94, 5.83, 25.93], [-1.0, 3.16, 25.57], [-0.05, 1.63, 26.14], [-16.78, 4.46, 6.99], [-17.63, 0.15, 7.21], [-17.63, 2.82, 7.21], [-16.98, 1.49, 7.88], [-15.39, 1.49, 8.04], [-15.49, 4.46, 8.39], [-0.04, 2.93, 8.87], [-0.04, 0.05, 8.87], [-17.69, 1.49, 9.4], [-17.84, 4.46, 9.79], [-16.23, 4.46, 9.89], [-15.53, 5.75, 10.58], [-15.53, 3.16, 10.58], [-16.57, 1.49, 11.12], [-18.91, 4.46, 11.69], [-17.89, 0.19, 12.3], [-17.89, 2.78, 12.3], [-18.61, 1.49, 13.0], [-15.49, 1.49, 13.02], [-15.27, 4.46, 13.4], [-16.59, 2.97, 13.95], [-16.59, 0.0, 13.95], [-17.9, 1.49, 14.5], [-17.69, 4.46, 14.88], [-14.57, 4.46, 14.9], [-15.28, 5.75, 15.61], [-15.28, 3.16, 15.61], [-14.26, 1.49, 16.21], [-16.63, 4.46, 16.75], [-17.65, 0.19, 17.35], [-17.65, 2.78, 17.35], [-16.94, 1.49, 18.06], [-15.32, 1.49, 18.08], [-15.53, 4.46, 18.46], [0.0, 2.97, 19.01], [0.0, 0.0, 19.01], [-17.64, 1.49, 19.56], [-17.86, 4.46, 19.94], [-16.24, 4.46, 19.96], [-15.53, 5.75, 20.66], [-15.53, 3.16, 20.66], [-16.54, 1.5, 21.26], [-18.93, 4.53, 21.83], [-17.89, 0.28, 22.37], [-17.87, 2.87, 22.42], [-18.6, 1.57, 23.09], [-15.46, 1.51, 23.19], [-15.26, 4.59, 23.68], [-16.59, 3.07, 24.12], [-16.64, 0.01, 24.03], [-17.85, 1.53, 24.59], [-17.7, 4.54, 24.94], [-14.52, 4.46, 25.18], [-14.83, 5.75, 26.12], [-15.34, 3.15, 25.76], [-14.23, 1.64, 26.1], [-13.77, 2.97, 37.49], [-13.77, 5.94, 37.79], [-13.76, 5.93, 34.65], [-13.76, 2.96, 34.59], [-13.77, 2.97, 31.53], [-13.73, 5.94, 31.64], [-13.9, 5.71, 28.67], [-13.65, 2.75, 28.44], [-1.13, 2.97, 37.49], [-1.13, 5.94, 37.79], [-1.12, 5.93, 34.65], [-1.12, 2.96, 34.59], [-1.1, 2.91, 31.6], [-1.11, 5.88, 31.59], [-1.15, 5.72, 28.58], [-1.03, 2.78, 28.57], [-16.93, 5.94, 37.49], [-16.92, 2.97, 37.79], [-16.92, 2.96, 34.65], [-16.92, 5.93, 34.59], [-16.88, 5.89, 31.55], [-16.92, 2.91, 31.58], [-16.71, 3.02, 28.58], [-17.03, 5.97, 28.47], [-7.45, 2.97, 37.49], [-7.45, 5.94, 37.79], [-7.44, 5.93, 34.65], [-7.44, 2.96, 34.59], [-7.4, 3.01, 31.55], [-7.44, 0.05, 31.58], [-7.23, -0.06, 28.58], [-7.55, 2.93, 28.47], [-4.29, 5.94, 37.49], [-4.29, 2.97, 37.79], [-4.28, 2.96, 34.65], [-4.28, 5.93, 34.59], [-4.29, -0.01, 31.53], [-4.25, 2.96, 31.64], [-4.42, 3.2, 28.67], [-4.17, 0.22, 28.44], [-10.61, 5.94, 37.49], [-10.61, 2.97, 37.79], [-10.6, 2.96, 34.65], [-10.6, 5.93, 34.59], [-10.57, 0.05, 31.6], [-10.59, 3.02, 31.59], [-10.63, 3.18, 28.58], [-10.51, 0.18, 28.57]], "largest_force_eV_per_A": 0.042}, "run_times": ["structure search with the learned potential PET-MAD and D3 (272 atoms): 919 s on 16 vCPUs (AMD EPYC).", "r²SCAN+rVV10 potentials and edges of a bulk crystal in our DFT code (28 atoms): 7 s on 16 vCPUs (Intel Xeon).", "HSE06 band edges of a bulk crystal in our DFT code (28 atoms): 14 s on 16 vCPUs (Intel Xeon).", "r²SCAN+rVV10 relaxation of a slab in our DFT code, 3 runs (48 to 272 atoms): 58 to 1,912 s each on 16 vCPUs (AMD EPYC).", "r²SCAN+rVV10 single point of a slab in our DFT code, 3 runs (48 to 272 atoms): 37 to 682 s each on 16 vCPUs (AMD EPYC)."]}